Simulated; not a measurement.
{"property": "nucleation of a metal on a surface: a small cluster, flat against heaped", "metal": "Mn", "atoms": 5, "substrate": "Pt(111)", "series": ["Mn clusters on Pt(111), by the number of atoms", "Clusters of 5 atoms on Pt(111), by the metal", "Clusters of 5 Mn atoms, by the substrate"], "slab": "The slab was cut from the bulk crystal, and its lowest 32 atoms are held. Its cell has 64 atoms.", "method": "Plane-wave PAW DFT, with a dipole correction, a 3×3 k-mesh and 0.15 eV of Gaussian smearing, from which the energies are extrapolated to none. r²SCAN+rVV10 (cutoff 570 eV) chose the structures. RPBE (420 eV) and PBEsol (420 eV) relaxed those again wherever they give a value, with no wider search. Each of these has its own lattice constant. In the DFT code each final energy had a search for lower electronic states with collinear spins, which doesn't try every magnetic order. There is no spin–orbit, zero-point or thermal term, and no vibrations were calculated. The free atom is in each method's lowest state, which needn't be the real atom's.", "search": "The learned potentials PET-MAD-S v1.6.0 and PET-OMat-S v1.0.0 (with D3) relaxed 200 random, grown and altered starts, and any that split or came within 4.3 Å of its periodic image was dropped. r²SCAN+rVV10 at 450 eV on a 2×2 k-mesh shifted off Γ began to relax 21 of their low structures, and went on with 8, of which 4 had the full settings. A potential also chose some of the relaxations' steps, but every structure here ends on DFT's own forces (at most 0.06 eV/Å, or 0.08 in the other relaxed methods).", "definitions": "A cluster is heaped if an atom sits on top of others, or stands over 1.2 Å above one and clearly further from the slab, so an upright one counts. Any other is called flat, and can be tilted, puckered or even three-dimensional. Either may be a saddle. One under which a bond of the slab has parted counts apart, as reacted. Reactions, alloying and defects weren't searched for. But for their difference, the energies are of the lower of flat and heaped, and a positive binding is a gain.", "known_errors": "This method missed our own marks against measurements. In r²SCAN+rVV10, dimers' binding on metals had a median error of 47% (0.09 eV; always guessing the measured median gives 34%), too strong in 6 of 14, with the right sign in 10 of 11 changes over 0.1 eV. Lone atoms' binding, nearly all on metals, had a median error of 26% (0.53 eV; always guessing the measured median gives 15%), too strong in 21 of 26, with the right sign in 48 of 62 changes over 0.1 eV. Whether the flat cluster of six is the lower gave the observed wetting in 50 of 59 pairs, and wrongly said 'wets' in 9 and 'does not wet' in 0, while guessing that metals alone are wetted gets 50. No nitride, silica or passivated face was among these. A search of twice the effort from another seed, on 25 random pairs of this sort, ended over 0.1 eV lower for 8 of 129 structures and as much higher for 1 (by at most 1.2 eV, or 11% of that one's binding against free atoms). It found 6 forms that the first hadn't, and missed 3. With a denser mesh (and a metal one layer thicker) or a wider sheet, the binding per atom of 12 clusters of four against free atoms moved by at most 0.09 eV (2%). Heaped less flat moved by at most 0.11 eV (10% of its mean size), but for one case whose new search missed the lowest heap, by 2.0 eV.", "doubts": ["Some of these results are doubtful; see the notes after them."], "energies_eV": {"heaped less flat, for the whole cluster (positive if flat is lower)": {"r²SCAN+rVV10": 1.79, "RPBE": 1.32, "PBEsol": 1.46}, "binding per atom, against lone adatoms": {"r²SCAN+rVV10": -0.1, "RPBE": -0.08, "PBEsol": 0.0}, "binding of the last atom, against a lone adatom": {"r²SCAN+rVV10": -0.1, "RPBE": -0.08, "PBEsol": 0.04}, "binding per atom, against free atoms": {"r²SCAN+rVV10": 4.17, "RPBE": 3.45, "PBEsol": 4.37}, "binding against two clusters, of 3 and 2 atoms": {"r²SCAN+rVV10": -0.13, "RPBE": -0.08, "PBEsol": 0.12}}, "agreement_on_the_sign": {"heaped less flat, for the whole cluster (positive if flat is lower)": "all 3 methods agree", "binding per atom, against lone adatoms": "too close to tell, as a value is within 0.04 eV of zero"}, "structures_in_r²SCAN+rVV10": {"surface_cell_ang": [[11.1, 0.0], [5.55, 9.62]], "flat": {"shape": "planar", "raised_atoms": 0, "distances_between_neighbours_ang": [2.88, 2.88, 2.89, 2.89, 2.92, 2.95, 2.97], "each_atom's_nearest_in_the_slab_ang": ["Pt 2.54, Pt 2.58, Pt 2.60", "Pt 2.51, Pt 2.56, Pt 2.63", "Pt 2.52, Pt 2.56, Pt 2.56", "Pt 2.51, Pt 2.56, Pt 2.63", "Pt 2.49, Pt 2.57, Pt 2.58"], "heights_over_the_clean_slab's_highest_atom_but_H_ang": [2.07, 2.05, 2.03, 2.05, 2.03], "largest_move_of_a_slab_atom_but_H_ang": 0.12, "bader_charge_e": 3.28, "atoms'_Hirshfeld_moments_muB": [4.4, 4.4, -4.6, -4.5, -4.6], "moment_of_the_cell_muB": -8.2, "work_function_eV": 4.11, "binding_within_the_cluster_lifted_off_and_frozen_eV": 4.32, "binding_of_that_frozen_cluster_to_the_slab_eV": 16.53, "distance_to_its_periodic_image_ang": 5.3, "atoms_from_its_middle_ang": ["Mn 0.86 -0.52 0.02", "Mn -0.58 2.06 0.00", "Mn 2.30 1.98 -0.01", "Mn -2.03 -0.47 0.01", "Mn -0.54 -3.04 -0.02"], "nearest_slab_atoms_ang": ["Pt -0.51 -4.56 -1.99", "Pt -1.97 2.77 -1.97", "Pt -3.36 0.35 -1.96", "Pt 3.69 2.73 -1.97", "Pt 0.92 -2.13 -1.94", "Pt -1.96 -2.12 -1.95", "Pt 0.87 2.79 -1.98", "Pt 2.32 0.29 -1.95", "Pt -0.54 0.34 -1.99"]}, "heaped": {"shape": "three-dimensional", "raised_atoms": 1, "distances_between_neighbours_ang": [2.56, 2.56, 2.85, 2.85, 2.9, 2.9, 3.02, 3.05, 3.26], "each_atom's_nearest_in_the_slab_ang": ["Pt 4.00", "Pt 2.48, Pt 2.54, Pt 2.67", "Pt 2.48, Pt 2.54, Pt 2.67", "Pt 2.57, Pt 2.58, Pt 2.58", "Pt 2.58, Pt 2.58, Pt 2.58"], "heights_over_the_clean_slab's_highest_atom_but_H_ang": [3.98, 2.01, 2.01, 2.08, 2.07], "largest_move_of_a_slab_atom_but_H_ang": 0.13, "bader_charge_e": 2.69, "atoms'_Hirshfeld_moments_muB": [4.7, -4.3, -4.3, 4.5, 4.5], "moment_of_the_cell_muB": 5.8, "work_function_eV": 3.91, "binding_within_the_cluster_lifted_off_and_frozen_eV": 5.26, "binding_of_that_frozen_cluster_to_the_slab_eV": 13.79, "distance_to_its_periodic_image_ang": 7.4, "atoms_from_its_middle_ang": ["Mn -0.02 -0.01 1.55", "Mn -0.80 1.42 -0.42", "Mn 0.83 -1.40 -0.42", "Mn -2.05 -1.19 -0.35", "Mn 2.04 1.18 -0.36"], "nearest_slab_atoms_ang": ["Pt -2.16 2.04 -2.39", "Pt 0.69 -2.89 -2.39", "Pt 0.70 2.08 -2.37", "Pt 2.15 -0.43 -2.37", "Pt -0.68 -0.39 -2.38", "Pt -3.51 -0.39 -2.32", "Pt -2.10 -2.84 -2.32", "Pt 3.50 2.02 -2.31"]}}, "lone_adatom": {"binding_against_the_free_atom_eV": {"r²SCAN+rVV10": 4.27, "RPBE": 3.53, "PBEsol": 4.36}, "in_r²SCAN+rVV10": {"each_atom's_nearest_in_the_slab_ang": ["Pt 2.51, Pt 2.51, Pt 2.51"], "heights_over_the_clean_slab's_highest_atom_but_H_ang": [1.93], "largest_move_of_a_slab_atom_but_H_ang": 0.08, "bader_charge_e": 0.94, "atoms'_Hirshfeld_moments_muB": [4.6], "moment_of_the_cell_muB": 3.9, "work_function_eV": 4.87}}, "free_atom's_unpaired_electrons": {"r²SCAN+rVV10": 5.0, "RPBE": 5.0, "PBEsol": 5.0}, "clean_slab_in_r²SCAN+rVV10": {"work_function_eV": 5.83}, "other_runs": "Those of the lone adatom, the clean slab and the other references are in this pair's record of two atoms, and each smaller cluster's in its own.", "notes_on_the_results": {"doubts": ["The program questioned the state or energy of the clean slab in r²SCAN+rVV10 (unconfirmed_nonmagnetic_state)."]}, "run_times": ["search for a cluster's structures on the learned potential PET-MAD-S v1.6.0 (69 atoms): 810 s on 8 vCPUs (AMD EPYC).", "search for a cluster's structures on the learned potential PET-OMat-S v1.0.0 (69 atoms): 163 s on 8 vCPUs (Intel Xeon).", "r²SCAN+rVV10 points of a first look at a cluster (first steps chosen on PET-MAD-S v1.6.0, corrected to them), in the DFT code, 12 runs (69 atoms): 26 to 33 s each on one H100.", "r²SCAN+rVV10 points of a first look at a cluster (first steps chosen on PET-OMat-S v1.0.0, corrected to them), in the DFT code, 9 runs (69 atoms): 21 to 47 s each on one H100.", "r²SCAN+rVV10 points that relax a cluster (first steps chosen on PET-MAD-S v1.6.0, corrected to them), in the DFT code, 2 runs (69 atoms): 37 to 47 s each on one H100.", "r²SCAN+rVV10 points that relax a cluster (first steps chosen on PET-OMat-S v1.0.0, corrected to them), in the DFT code, 3 runs (69 atoms): 22 to 49 s each on one H100.", "r²SCAN+rVV10 points that relax a cluster, with the search for lower states (first steps chosen on PET-OMat-S v1.0.0, corrected to them), in the DFT code, 4 runs (69 atoms): 107 to 134 s each on one H100.", "RPBE points that relax a cluster, with the search for lower states (first steps chosen on PET-OMat-S v1.0.0, corrected to them), in the DFT code, 2 runs (69 atoms): 52 to 59 s each on one H100.", "PBEsol points that relax a cluster, with the search for lower states (first steps chosen on PET-OMat-S v1.0.0, corrected to them), in the DFT code, 2 runs (69 atoms): 51 to 52 s each on one H100.", "r²SCAN+rVV10 single points of a cluster lifted off its slab, with the search for lower states, in the DFT code, 2 runs (5 atoms): 25 to 28 s each on one H100."]}